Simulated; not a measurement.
{"property": "nucleation of a metal on a surface: a small cluster, flat against heaped", "metal": "Al", "atoms": 4, "substrate": "bare TiC(100)", "series": ["Al clusters on bare TiC(100), by the number of atoms", "Clusters of 4 atoms on bare TiC(100), by the metal", "Clusters of 4 Al atoms, by the substrate"], "slab": "The slab was cut from the bulk crystal, with 4 atomic layers. The lowest 2 are held at the bulk's places. Its cell has 104 atoms. ", "method": "Plane-wave PAW DFT, with a dipole correction, a 3×3 k-mesh and 0.15 eV of Gaussian smearing, from which the energies are extrapolated to none. r²SCAN+rVV10 (cutoff 450 eV) chose the structures. RPBE (420 eV) and PBEsol (420 eV) relaxed those again wherever they give a value, with no wider search. All are on r²SCAN+rVV10's lattice. In the DFT code each final energy had a search for lower electronic states with collinear spins, which doesn't try every magnetic order. There is no spin–orbit, zero-point or thermal term, and no vibrations were calculated. The free atom is in each method's lowest state, which needn't be the real atom's.", "search": "The learned potentials PET-MAD-S v1.6.0 and PET-OMat-S v1.0.0 (with D3) and a third one relaxed 450 random, grown and altered starts, and any that split or came within 4.3 Å of its periodic image was dropped. r²SCAN+rVV10 at 450 eV on a 2×2 k-mesh shifted off Γ began to relax 17 of their low structures, and went on with 4, of which 2 had the full settings. A potential also chose some of the relaxations' steps, but every structure here ends on DFT's own forces (at most 0.06 eV/Å, or 0.08 in the other relaxed methods).", "definitions": "A cluster is heaped if an atom sits on top of others, or stands over 1.2 Å above one and clearly further from the slab, so an upright one counts. Any other is called flat, and can be tilted, puckered or even three-dimensional. Either may be a saddle. One under which a bond of the slab has parted counts apart, as reacted. Reactions, alloying and defects weren't searched for. But for their difference, the energies are of the lower of flat and heaped, and a positive binding is a gain.", "known_errors": "This method missed our own marks against measurements. In r²SCAN+rVV10, dimers' binding on metals had a median error of 47% (0.09 eV; always guessing the measured median gives 34%), too strong in 6 of 14, with the right sign in 10 of 11 changes over 0.1 eV. Lone atoms' binding, nearly all on metals, had a median error of 26% (0.53 eV; always guessing the measured median gives 15%), too strong in 21 of 26, with the right sign in 48 of 62 changes over 0.1 eV. Whether the flat cluster of six is the lower gave the observed wetting in 50 of 59 pairs, and wrongly said 'wets' in 9 and 'does not wet' in 0, while guessing that metals alone are wetted gets 50. No nitride, silica or passivated face was among these. A search of twice the effort from another seed, on 25 random pairs of this sort, ended over 0.1 eV lower for 8 of 129 structures and as much higher for 1 (by at most 1.2 eV, or 11% of that one's binding against free atoms). It found 6 forms that the first hadn't, and missed 3. With a denser mesh (and a metal one layer thicker) or a wider sheet, the binding per atom of 12 clusters of four against free atoms moved by at most 0.09 eV (2%). Heaped less flat moved by at most 0.11 eV (10% of its mean size), but for one case whose new search missed the lowest heap, by 2.0 eV.", "energies_eV": {"heaped less flat, for the whole cluster (positive if flat is lower)": {"r²SCAN+rVV10": 1.72, "RPBE": 1.31, "PBEsol": 1.6}, "binding per atom, against lone adatoms": {"r²SCAN+rVV10": 0.89, "RPBE": 0.78, "PBEsol": 0.9}, "binding of the last atom, against a lone adatom": {"r²SCAN+rVV10": 2.06, "RPBE": 1.87, "PBEsol": 2.09}, "energy per atom over the bulk metal": {"r²SCAN+rVV10": -0.02, "RPBE": 0.12, "PBEsol": 0.0}, "binding per atom, against free atoms": {"r²SCAN+rVV10": 3.76, "RPBE": 3.04, "PBEsol": 3.81}, "binding against two clusters, of 2 and 2 atoms": {"r²SCAN+rVV10": 2.54, "RPBE": 2.4, "PBEsol": 2.69}}, "agreement_on_the_sign": {"heaped less flat, for the whole cluster (positive if flat is lower)": "all 3 methods agree", "binding per atom, against lone adatoms": "all 3 methods agree"}, "structures_in_r²SCAN+rVV10": {"surface_cell_ang": [[11.02, 0.0], [0.0, 11.02]], "flat": {"shape": "planar", "raised_atoms": 0, "distances_between_neighbours_ang": [2.59, 2.59, 2.59, 2.59], "each_atom's_nearest_in_the_slab_ang": ["C 1.99", "C 1.99", "C 1.99", "C 1.99"], "heights_over_the_clean_slab's_highest_atom_but_H_ang": [1.97, 1.97, 1.97, 1.97], "largest_move_of_a_slab_atom_but_H_ang": 0.12, "atoms'_Hirshfeld_moments_muB": [0.0, 0.0, 0.0, 0.0], "moment_of_the_cell_muB": 0.0, "work_function_eV": 4.48, "binding_within_the_cluster_lifted_off_and_frozen_eV": 6.32, "binding_of_that_frozen_cluster_to_the_slab_eV": 8.72, "distance_to_its_periodic_image_ang": 7.5, "atoms_from_its_middle_ang": ["Al 0.36 -1.79 0.00", "Al -1.80 -0.36 0.00", "Al 1.80 0.36 0.00", "Al -0.36 1.79 0.00"], "nearest_slab_atoms_ang": ["C -0.43 2.14 -1.96", "C 0.43 -2.14 -1.96", "C -2.14 -0.43 -1.96", "C 2.14 0.43 -1.96", "Ti 0.00 0.00 -2.19", "Ti 2.58 -1.72 -2.04", "Ti -1.72 -2.58 -2.04", "Ti 1.72 2.58 -2.04", "Ti -2.58 1.72 -2.04", "Ti 4.27 0.86 -2.07", "Ti -4.27 -0.86 -2.07", "Ti -0.86 4.27 -2.07", "Ti 0.86 -4.27 -2.07"]}, "heaped": {"shape": "three-dimensional", "raised_atoms": 1, "distances_between_neighbours_ang": [2.57, 2.57, 2.62, 2.71, 2.71, 3.36], "each_atom's_nearest_in_the_slab_ang": ["C 1.96", "Ti 4.06", "C 1.97", "C 1.97"], "heights_over_the_clean_slab's_highest_atom_but_H_ang": [1.93, 3.88, 1.97, 1.97], "largest_move_of_a_slab_atom_but_H_ang": 0.08, "bader_charge_e": 2.22, "atoms'_Hirshfeld_moments_muB": [0.0, 0.1, 0.1, 0.1], "moment_of_the_cell_muB": 0.4, "work_function_eV": 4.36, "binding_within_the_cluster_lifted_off_and_frozen_eV": 6.23, "binding_of_that_frozen_cluster_to_the_slab_eV": 7.09, "distance_to_its_periodic_image_ang": 7.8, "atoms_from_its_middle_ang": ["Al -0.29 1.47 -0.51", "Al 0.05 -0.24 1.44", "Al -1.52 -0.94 -0.47", "Al 1.77 -0.29 -0.47"], "nearest_slab_atoms_ang": ["C -0.33 1.64 -2.46", "C -2.05 -0.96 -2.36", "C 2.25 -0.10 -2.36", "Ti 0.11 -0.55 -2.61", "Ti 1.82 2.07 -2.52", "Ti -2.48 1.21 -2.52", "Ti 2.67 -2.26 -2.53", "Ti -1.60 -3.11 -2.54", "Ti -0.75 3.76 -2.55", "C 0.53 -2.65 -2.44", "Ti 4.37 0.34 -2.53", "Ti -4.17 -1.38 -2.53"]}}, "lone_adatom": {"binding_against_the_free_atom_eV": {"r²SCAN+rVV10": 2.88, "RPBE": 2.26, "PBEsol": 2.91}, "in_r²SCAN+rVV10": {"each_atom's_nearest_in_the_slab_ang": ["C 1.98"], "heights_over_the_clean_slab's_highest_atom_but_H_ang": [2.08], "largest_move_of_a_slab_atom_but_H_ang": 0.1, "bader_charge_e": 0.75, "atoms'_Hirshfeld_moments_muB": [0.0], "moment_of_the_cell_muB": 0.0, "work_function_eV": 4.59}}, "free_atom's_unpaired_electrons": {"r²SCAN+rVV10": 1.0, "RPBE": 1.0, "PBEsol": 1.0}, "bulk_metal_cohesive_energy_eV": {"r²SCAN+rVV10": 3.74, "RPBE": 3.16, "PBEsol": 3.81}, "clean_slab_in_r²SCAN+rVV10": {"work_function_eV": 4.5}, "other_runs": "Those of the lone adatom, the clean slab and the other references are in this pair's record of two atoms, and each smaller cluster's in its own.", "run_times": ["relaxations with a learned potential, and not DFT, 5 runs (108 atoms): 1 to 17 s each on one shared H100.", "search for a cluster's structures on the learned potential PET-MAD-S v1.6.0 (108 atoms): 601 s on 8 vCPUs (AMD EPYC).", "search for a cluster's structures on the learned potential PET-OMat-S v1.0.0 (108 atoms): 222 s on 8 vCPUs (Intel Xeon).", "r²SCAN+rVV10 points of a first look at a cluster, in the DFT code, 4 runs (108 atoms): 104 to 125 s each on 8 vCPUs (AMD EPYC 9755, Intel Xeon).", "r²SCAN+rVV10 points of a first look at a cluster (first steps chosen on PET-MAD-S v1.6.0, corrected to them), in the DFT code, 6 runs (108 atoms): 94 to 142 s each on 8 vCPUs (AMD EPYC, AMD EPYC 9755).", "r²SCAN+rVV10 points of a first look at a cluster (first steps chosen on PET-OMat-S v1.0.0, corrected to them), in the DFT code, 7 runs (108 atoms): 93 to 180 s each on 8 vCPUs (AMD EPYC, AMD EPYC 9755, Intel Xeon).", "r²SCAN+rVV10 points that relax a cluster (first steps chosen on PET-OMat-S v1.0.0, corrected to them), in the DFT code (108 atoms): 265 s on 8 vCPUs (AMD EPYC).", "r²SCAN+rVV10 points that relax a cluster, with the search for lower states (first steps chosen on PET-MAD-S v1.6.0, corrected to them), in the DFT code (108 atoms): 383 s on 32 vCPUs (AMD EPYC).", "r²SCAN+rVV10 points that relax a cluster, with the search for lower states, in the DFT code (108 atoms): 719 s on 32 vCPUs (AMD EPYC).", "RPBE points that relax a cluster, with the search for lower states (first steps chosen on PET-MAD-S v1.6.0, corrected to them), in the DFT code (108 atoms): 238 s on 32 vCPUs (AMD EPYC).", "PBEsol points that relax a cluster, with the search for lower states (first steps chosen on PET-MAD-S v1.6.0, corrected to them), in the DFT code (108 atoms): 225 s on 32 vCPUs (AMD EPYC).", "r²SCAN+rVV10 single points of a cluster lifted off its slab, with the search for lower states, in the DFT code, 2 runs (4 atoms): 113 to 309 s each on 8 vCPUs (AMD EPYC, Intel Xeon).", "RPBE points that relax a cluster, with the search for lower states, in the DFT code (108 atoms): 443 s on 32 vCPUs (AMD EPYC).", "PBEsol points that relax a cluster, with the search for lower states, in the DFT code (108 atoms): 485 s on 32 vCPUs (Intel Xeon)."]}